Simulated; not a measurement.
{"property": "binding of a point defect to a dislocation", "host": "Pt", "host_structure": "fcc", "dislocation": "1/2⟨110⟩ 60° dislocation", "burgers_vector": "1/2⟨110⟩, 2.77 Å long", "line": "⟨110⟩", "glide_plane": "{111}", "defect": "interstitial H", "series": ["Interstitials at the 1/2⟨110⟩ 60° dislocation in Pt, by defect", "Interstitial H at the dislocations of Pt, by dislocation", "Interstitial H at the 1/2⟨110⟩ 60° dislocation in fcc elements, by host"], "definition": "The defect's energy in the perfect crystal less that at its best place found at the core, each over the same cell without it, so that a positive value means attraction. The defect is defined by the atoms added and removed, and may take any shape.", "cell": "A periodic cell of 630 atoms, 8.3 Å long along the line, has two straight dislocations of opposite sign. Each lies 22 Å from the nearest other, and the cell was strained to cancel its mean normal stresses across the line, which leaves shear stresses of up to 0.9 GPa. Like dislocations repeat every 42 Å on a glide plane, which makes a split or spread core narrower than a lone one. One dislocation takes the defect.", "method": "Plane-wave PAW DFT in our DFT code, at 0 K, with no vibrations or spin–orbit coupling. Every run has a cutoff of 330 eV (the middle of its fade, and below the program's default for many elements), with our DFT code's larger frozen core for Pt, and Gaussian smearing of 0.25 eV. PBEsol relaxed the structures, at its own lattice. The values in r²SCAN and RPBE are single points on those, scaled to each one's own volume. Each supercell's energy follows our DFT code's search for lower electronic states, magnetic ones included. The reference is a perfect supercell of 243 atoms with the same length along the line. Forces are under 0.02 eV/Å, with the atoms over 11 Å across the line from the defect held, on a 1×1×2 k-mesh that is shifted by a quarter step. Half-shifted meshes of 2×2×8 and 3×3×8 in the two cells, run from the same moments with no new search, change PBEsol's binding by -0.02 eV, which is added to each method's value. They also decide between places within 0.08 eV.", "search": "At the core the learned potential PET-MAD made 72 relaxations, from unlike hollows and other places and from random leaps. DFT relaxed 4 structures: the lowest of those. The perfect crystal was searched likewise, with 4 in DFT.", "known_errors": "This kind of calculation narrowly missed its check against measurements. r²SCAN gave 9 of 13 bindings within a factor of 1.5 (median error 18%), while H in Al, N in Fe, O in Ta and Ag in Al were 36 to 70% too weak. Differences between like cases had 13 of 16 signs right, but a median error of 53%, where 50% was allowed. That covers only the hosts Al, Fe, Ni, Cu, Ag, Ta and W. In a test with embedded-atom potentials, this cell bound a vacancy 15% more strongly in Al and 26% more strongly in Cu than a cell over twice as wide. In 5 DFT repeats, a line at least half as long again changed the binding by 0.015 eV (3%) on average. In 11 random cases, a search twice as wide and from another seed changed none by over 0.03 eV (3%). On nine bindings in Al, Cu, Mo and W, eight of them in smaller cells, r²SCAN in VASP differed by 0.012 eV (2%) on average, and by at most 0.035 eV (9%). On 27 in Al, Nb and Ta it differed by 0.029 eV (4%) on average, and most for Fe, whose moments differed too: by 0.12 eV (14%) in Ta, and by 0.23 eV in Nb, where our DFT code found no binding. In 58 tests of r²SCAN, PBEsol and RPBE on small cells, these settings gave forces within 0.5% of those at 600 eV with the default cores.", "binding_energy_eV": {"PBEsol": 0.55, "r²SCAN": 0.63, "RPBE": 0.51}, "agreement": "All find attraction. They span 0.12 eV, or 21% of their mean size.", "by_place": {"about": "PBEsol's binding at each unlike place that it relaxed, on the relaxations' mesh, plus the finer meshes' change of the best place's binding. So the other rows can be 0.1 eV off.", "columns": ["x from the core's middle (Å)", "y", "the clean site's volume (% over the crystal's)", "nearest atoms", "binding (eV)"], "rows": [[-0.7, 1.9, 4.5, "3 Pt at 1.79–1.85 Å", 0.55], [2.0, 1.9, 4.7, "3 Pt at 1.81–1.83 Å", 0.53], [-0.3, 1.4, 3.9, "3 Pt at 1.76–1.93 Å", 0.46]]}, "structures_in_PBEsol": {"about": "Of the main states. Atoms are given in Å from the guest, with z along the line, and at the core y normal to {111}. The crystal's nearest neighbours are 2.77 Å apart. An interstitial's clean site is the six nearest atoms of the clean cell. A Löwdin charge depends on its basis, and suits only a comparison of the two places.", "clean_core": {"atoms_unlike_the_crystal's_by_common_neighbour_analysis_in_2.77_ang_of_line": {"hcp": 4, "other": 3}}, "at_the_core": {"ang_from_the_core's_middle": 2.1, "side": "away from the extra half-plane (stretched)", "clean_site's_Voronoi_volume_percent_over_the_crystal's": 4.5, "nearest_atoms": "3 Pt at 1.79–1.85 Å", "host_atoms_that_moved_over_0.3_bonds": 0, "Lowdin_charge_e": -0.11, "moment_added_to_the_cell_muB": 0.0, "atoms": ["H 0.00 0.00 0.00", "Pt 1.78 0.02 0.11", "Pt -1.19 -0.02 1.40", "Pt -1.16 -0.02 -1.44", "Pt 0.68 2.14 -1.22", "Pt -1.26 -2.36 -0.07", "Pt 0.68 2.14 1.56", "Pt 1.00 -2.30 1.27", "Pt -1.90 2.19 0.04", "Pt 1.00 -2.30 -1.50", "Pt 1.66 0.01 -2.69", "Pt 1.67 0.01 2.86", "Pt -3.73 0.01 0.02", "Pt -1.25 -2.36 2.71", "Pt -1.25 -2.35 -2.84", "Pt -1.89 2.19 -2.74", "Pt 3.27 -2.30 -0.23", "Pt 3.33 2.19 0.54", "Pt -1.89 2.19 2.82"]}, "in_the_perfect_crystal": {"nearest_atoms": "6 Pt at 1.84–2.20 Å", "host_atoms_that_moved_over_0.3_bonds": 0, "Lowdin_charge_e": -0.1, "moment_added_to_the_cell_muB": 0.0, "atoms": ["H 0.00 0.00 0.00", "Pt -0.83 -0.84 -1.41", "Pt 1.65 -0.84 0.01", "Pt -0.83 -0.84 1.44", "Pt 0.81 1.47 -1.39", "Pt 0.81 1.47 1.42", "Pt -1.63 1.47 0.01", "Pt 0.00 -3.09 0.01", "Pt 1.60 -0.82 -2.76", "Pt -3.22 -0.82 0.01", "Pt 1.61 -0.82 2.79", "Pt -1.61 1.45 -2.77", "Pt 3.21 1.45 0.01", "Pt -1.61 1.45 2.79", "Pt 0.00 3.72 0.01", "Pt 0.00 -3.09 -2.76", "Pt 2.40 -3.09 -1.38", "Pt -2.41 -3.09 -1.37"]}}, "run_times": ["PBEsol relaxation of the host alone in the dipole's cell, with a search for lower electronic states, in our DFT code (630 atoms): 167 s on one H200.", "a search of a defect's sites and shapes, with the learned potential PET-MAD, 2 runs (243 to 630 atoms): 260 to 399 s each on 16 vCPUs (Intel Xeon).", "PBEsol relaxation of the defect in the dipole's cell, with a search for lower electronic states, in our DFT code, 4 runs (631 atoms): 155 to 187 s each on one H100.", "PBEsol single point of the host alone in the dipole's cell, on a finer mesh, in our DFT code (630 atoms): 90 s on one H200.", "PBEsol single point of the defect in the dipole's cell, on a finer mesh, in our DFT code, 2 runs (631 atoms): 164 to 165 s each on one H100.", "r²SCAN single point of the defect in the dipole's cell, with a search for lower electronic states, in our DFT code (631 atoms): 274 s on one H100.", "r²SCAN single point of the host alone in the dipole's cell, with a search for lower electronic states, in our DFT code (630 atoms): 267 s on one H100.", "RPBE single point of the defect in the dipole's cell, with a search for lower electronic states, in our DFT code (631 atoms): 140 s on one H100.", "RPBE single point of the host alone in the dipole's cell, with a search for lower electronic states, in our DFT code (630 atoms): 136 s on one H100.", "PBEsol relaxation of the host alone in the perfect supercell, with a search for lower electronic states, in our DFT code (243 atoms): 576 s on 16 vCPUs (AMD EPYC).", "PBEsol relaxation of the defect in the perfect supercell, with a search for lower electronic states, in our DFT code, 4 runs (244 atoms): 27 to 29 s each on one H100.", "PBEsol single point of the host alone in the perfect supercell, on a finer mesh, in our DFT code (243 atoms): 25 s on one H200.", "PBEsol single point of the defect in the perfect supercell, on a finer mesh, in our DFT code, 2 runs (244 atoms): 26 s each on one H100.", "r²SCAN single point of the defect in the perfect supercell, with a search for lower electronic states, in our DFT code (244 atoms): 40 s on one H100.", "r²SCAN single point of the host alone in the perfect supercell, with a search for lower electronic states, in our DFT code (243 atoms): 1,167 s on 16 vCPUs (AMD EPYC).", "RPBE single point of the defect in the perfect supercell, with a search for lower electronic states, in our DFT code (244 atoms): 23 s on one H100.", "RPBE single point of the host alone in the perfect supercell, with a search for lower electronic states, in our DFT code (243 atoms): 668 s on 16 vCPUs (AMD EPYC)."]}